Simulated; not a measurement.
{"material": "I4₁/amd TiO₂(101) on P-3m1 MgCl₂(0001)", "family": "junctions of semiconductors and insulators", "design": {"substrate": "MgCl2", "film": "TiO2 I4_1/amd", "fit": 1}, "method": "One abrupt interface between two stoichiometric slabs in vacuum, at 0 K, with the film strained to the substrate. Indices are on the axes of each space group's standard setting. Each crystal was relaxed beforehand in r²SCAN+rVV10 in VASP. The learned potential PET-MAD ranked its faces and endings, and with D3 chose the arrangement, and but for magnetic metals and some other magnets set the film's thinning and inner displacements and each slab's far face, which DFT holds as they are. r²SCAN+rVV10 in our DFT code (PAW, 480 eV, dipole correction) relaxed up to 6 Å on each side of the interface, and the same atoms of each slab alone, for up to three pairs of endings. The values are those of the pair with the highest work of separation less the cost of its two cuts, which is the potential's less what the bare slabs gain in DFT. Band edges are those of the unstrained bulk crystals in HSE06, plus any spin–orbit shift from r²SCAN in VASP, lined up by the atoms' potentials in each slab's middle, and followed to the interface along any field there.", "check_against_measurements": {"summary": "The valence offsets were compared with published measurements on 103 pairs, whatever face was measured, and the conduction offsets on 40, many of them derived from measured gaps. They were 0.91 and 0.93 eV off (root mean square). Half of the valence offsets were within 0.38 eV, but 19 missed by over 1 eV, and the worst by 3.9 eV. Sorted afterwards, those with a face that is said to be made neutral by a partly filled plane, or with a warning of a field, did no better than predicting no change, and those with a gap of over 6 eV were about 1.2 eV off. The work and the dipole are unchecked. About a fifth of the library was added after this comparison: most of its magnets, ordered alloys and semimetals, every crystal of over 24 atoms, and those with Pr, Nd or a noble gas.", "properties": {"valence offset": {"bar": "missed, with a mean error in a change of 0.92 eV, against a bar of 0.35 and 1.76 for predicting no change", "least_change_taken_as_resolved": "0.95 eV"}, "conduction offset": {"bar": "missed, with a mean error in a change of 0.70 eV, against a bar of 0.35 and 1.42 for predicting no change", "least_change_taken_as_resolved": "0.95 eV"}}}, "known_limit": "Our DFT code often warns that a k-mesh, which is shifted off Γ, lacks the crystal's symmetry. For 107 bulk crystals with that warning, the HSE06 gaps were within 0.1 eV of VASP's. Its effect on the slabs is untested.", "warnings": ["Nothing tests how far the two crystals would react in time, or whether this interface could be grown. Other faces, endings or oxygen contents can give very different values."], "substrate": {"formula": "MgCl2", "space_group": "P-3m1", "lattice_lengths_A": [3.615, 3.615, 5.845], "face": "(0001)", "cells_in_the_ending": 1, "outer_planes_before_relaxing": "Cl, Mg at 1.4 Å, Cl at 2.7 Å", "on_the_relaxed_bare_face": "each element's outermost atom lies at a depth of 0.0 Å for Cl and 1.4 Å for Mg", "hse06_gap_eV": 7.0, "r2scan_rvv10_gap_without_spin_orbit_coupling_eV": 6.38, "spin_orbit_coupling_included": false, "bare_ionisation_energy_eV": 8.92, "bare_electron_affinity_eV": 1.92}, "film": {"formula": "TiO2", "space_group": "I4_1/amd", "lattice_lengths_A": [3.785, 3.785, 9.516], "face": "(101)", "cells_in_the_ending": 1, "outer_planes_before_relaxing": "O, TiO at 0.8 Å, TiO at 1.5 Å, O at 2.3 Å", "on_the_relaxed_bare_face": "each element's outermost atom lies at a depth of 0.0 Å for O and 0.8 Å for Ti", "note": "The lattice lengths are the unstrained crystal's, and the bare levels the strained film's.", "hse06_gap_eV": 3.59, "r2scan_rvv10_gap_without_spin_orbit_coupling_eV": 2.48, "spin_orbit_coupling_included": false, "bare_ionisation_energy_eV": 8.4, "bare_electron_affinity_eV": 4.81}, "fit": "3 cells of TiO₂(101) on 5 of MgCl₂(0001), with [010] along [11-20], in 56.6 Å² and 168 atoms; the film is strained by +1.9% and −4.5% in the plane and +1.7% along its normal", "values": {"valence_offset_eV": 0.57, "conduction_offset_eV": -2.84, "work_of_separation_J_per_m2": 0.21, "shortest_distance_across_A": 2.9, "interface_dipole_eV": 0.06, "alignment": "straddling (type I), with the lower conduction edge in TiO₂ and the higher valence edge in TiO₂"}, "standard_errors": {}, "definitions": {"valence_offset_eV": "The film's valence edge less the substrate's.", "conduction_offset_eV": "The film's conduction edge less the substrate's.", "work_of_separation_J_per_m2": "The energy to part the interface into two relaxed slabs, with the film still strained.", "shortest_distance_across_A": "The shortest distance between an atom of the substrate and one of the film.", "interface_dipole_eV": "How far joining raises the film's levels against the substrate's, from where a common vacuum level puts them."}, "search": ["the learned potential PET-MAD, with D3's dispersion, relaxed 32 placings, and has a work of separation of 0.22 J/m² for this one", "MgCl₂ ends, before relaxing and in one cell of its face, in Cl, Mg at 1.4 Å, Cl at 2.7 Å", "TiO₂ ends, before relaxing and in one cell of its face, in O, TiO at 0.8 Å, TiO at 1.5 Å, O at 2.3 Å"], "other_endings": [], "bonding": "shortest distance across 2.90 Å (O–Cl, the film's atom first); contacts within 1.17 times their covalent radii and 0.7 Å of both atoms' shortest: none", "structure": {"cell_A": [[3.615, 0.0, 0.0], [-1.807, 15.652, 0.0], [0.0, 0.0, 57.6]], "symbols": "Cl Mg Cl Cl Mg Cl Cl Mg Cl Cl Mg Cl Cl Mg Cl Cl Mg Cl Cl Mg Cl Cl Mg Cl Cl Mg Cl Cl Mg Cl Cl Mg Cl Cl Mg Cl Cl Mg Cl Cl Mg Cl Cl Mg Cl Cl Mg Cl Cl Mg Cl Cl Mg Cl Cl Mg Cl Cl Mg Cl O Ti O O Ti O O Ti O O Ti O O Ti O O Ti O O Ti O O Ti O O Ti O O Ti O O Ti O O Ti O O Ti O O Ti O O Ti O O Ti O O Ti O O Ti O O Ti O O Ti O O Ti O O Ti O O Ti O O Ti O O Ti O O Ti O O Ti O O Ti O O Ti O O Ti O O Ti O O Ti O O Ti O O Ti O O Ti O O Ti O", "substrate_atoms": 60, "positions_from_the_learned_potential_A": [[1.8, 1.04, 7.28], [1.8, 15.65, 8.66], [-0.0, 2.08, 10.02], [1.81, 1.04, 13.12], [0.0, 0.0, 14.48], [-0.0, 2.09, 15.85], [1.81, 1.04, 18.96], [0.0, 0.0, 20.33], [-0.0, 2.09, 21.69], [1.83, 1.03, 24.74], [0.02, 0.03, 26.14], [0.02, 2.15, 27.43], [-0.0, 4.17, 7.28], [1.8, 3.13, 8.66], [1.8, 5.21, 10.02], [-0.0, 4.17, 13.12], [1.81, 3.13, 14.48], [1.81, 5.22, 15.85], [-0.0, 4.17, 18.96], [1.81, 3.13, 20.33], [1.81, 5.22, 21.69], [0.02, 4.21, 24.65], [1.83, 3.16, 26.01], [1.83, 5.22, 27.36], [1.8, 7.3, 7.28], [-0.01, 6.26, 8.66], [-0.0, 8.34, 10.02], [1.81, 7.3, 13.12], [-0.0, 6.26, 14.48], [-0.0, 8.35, 15.85], [1.81, 7.3, 18.96], [-0.0, 6.26, 20.33], [-0.0, 8.35, 21.69], [1.83, 7.43, 24.8], [0.02, 6.29, 26.06], [0.03, 8.32, 27.62], [-0.0, 10.43, 7.28], [1.8, 9.39, 8.66], [1.8, 11.47, 10.02], [-0.0, 10.43, 13.12], [1.81, 9.39, 14.48], [1.81, 11.48, 15.85], [-0.0, 10.43, 18.96], [1.81, 9.39, 20.33], [1.81, 11.48, 21.69], [0.03, 10.46, 24.91], [1.84, 9.45, 26.3], [1.84, 11.56, 27.63], [1.8, 13.56, 7.28], [-0.01, 12.52, 8.66], [-0.0, 14.6, 10.02], [1.81, 13.57, 13.12], [-0.0, 12.52, 14.48], [-0.0, 14.61, 15.85], [1.81, 13.57, 18.96], [-0.0, 12.52, 20.33], [-0.0, 14.61, 21.69], [1.84, 13.57, 24.82], [0.03, 12.56, 26.22], [0.03, 14.67, 27.54], [0.08, 6.5, 50.32], [0.08, 8.14, 49.52], [1.89, 8.73, 49.83], [0.08, 10.07, 48.81], [1.89, 10.59, 48.86], [0.08, 7.22, 47.98], [1.88, 10.24, 46.81], [0.08, 6.77, 46.05], [1.89, 7.25, 45.92], [0.08, 8.71, 45.33], [1.89, 9.17, 45.16], [0.08, 5.75, 44.45], [1.89, 8.8, 43.24], [1.88, 10.6, 42.52], [1.89, 5.84, 42.36], [0.08, 7.29, 41.75], [1.89, 7.75, 41.59], [1.89, 9.54, 40.87], [1.89, 7.38, 39.66], [1.88, 9.17, 38.94], [0.08, 9.63, 38.78], [0.08, 5.86, 38.17], [1.89, 6.32, 38.01], [1.89, 8.12, 37.29], [1.89, 5.95, 36.08], [1.88, 7.75, 35.37], [0.08, 8.22, 35.24], [1.88, 9.66, 34.58], [0.08, 10.15, 34.47], [1.88, 6.68, 33.74], [0.08, 9.71, 32.53], [1.88, 6.36, 31.7], [0.08, 6.87, 31.73], [1.88, 8.2, 30.7], [0.07, 8.79, 30.97], [0.07, 10.45, 30.2], [1.88, 11.71, 50.32], [1.89, 13.36, 49.52], [0.08, 13.94, 49.83], [-1.73, 15.29, 48.81], [1.89, 0.16, 48.86], [1.89, 12.44, 47.98], [0.08, 15.46, 46.81], [1.89, 11.99, 46.05], [0.08, 12.47, 45.92], [1.89, 13.93, 45.33], [0.08, 14.39, 45.16], [1.89, 10.97, 44.45], [0.08, 14.02, 43.24], [1.88, 0.16, 42.52], [0.08, 11.06, 42.36], [1.89, 12.5, 41.75], [0.08, 12.96, 41.59], [0.08, 14.76, 40.87], [0.08, 12.59, 39.66], [0.08, 14.39, 38.94], [1.89, 14.85, 38.78], [1.89, 11.08, 38.17], [0.08, 11.54, 38.01], [0.08, 13.33, 37.29], [0.08, 11.17, 36.08], [0.08, 12.96, 35.37], [1.88, 13.43, 35.24], [0.08, 14.88, 34.59], [-1.73, 15.37, 34.48], [0.07, 11.9, 33.73], [1.89, 14.92, 32.54], [0.08, 11.56, 31.66], [1.88, 12.07, 31.71], [0.07, 13.42, 30.69], [1.88, 14.01, 30.99], [0.07, 0.01, 30.2], [1.88, 1.28, 50.32], [1.89, 2.92, 49.52], [0.08, 3.51, 49.83], [1.88, 4.86, 48.81], [0.08, 5.37, 48.86], [1.89, 2.0, 47.98], [0.08, 5.03, 46.81], [1.89, 1.55, 46.05], [0.08, 2.03, 45.92], [1.89, 3.49, 45.33], [0.08, 3.95, 45.16], [1.89, 0.53, 44.45], [0.08, 3.58, 43.24], [0.08, 5.38, 42.52], [0.08, 0.62, 42.36], [1.89, 2.07, 41.75], [0.08, 2.53, 41.59], [0.08, 4.33, 40.87], [0.08, 2.16, 39.66], [0.08, 3.95, 38.94], [1.89, 4.41, 38.78], [1.89, 0.64, 38.17], [0.08, 1.1, 38.01], [0.08, 2.9, 37.29], [0.08, 0.73, 36.08], [0.08, 2.53, 35.37], [1.88, 2.99, 35.24], [0.08, 4.44, 34.62], [1.88, 4.92, 34.5], [0.07, 1.46, 33.73], [1.89, 4.48, 32.58], [0.08, 1.12, 31.66], [1.88, 1.63, 31.72], [0.08, 3.0, 30.73], [1.89, 3.58, 31.03], [1.89, 5.23, 30.26]], "relaxed_positions_A": [[1.8, 1.04, 7.28], [1.8, 15.65, 8.66], [-0.0, 2.08, 10.02], [1.81, 1.04, 13.12], [0.0, 0.0, 14.48], [0.0, 2.09, 15.85], [1.81, 1.04, 18.96], [0.0, 0.0, 20.33], [0.0, 2.09, 21.69], [1.83, 1.03, 24.74], [0.03, 0.03, 26.15], [0.02, 2.16, 27.44], [-0.0, 4.17, 7.28], [1.8, 3.13, 8.66], [1.8, 5.21, 10.02], [0.0, 4.17, 13.12], [1.81, 3.13, 14.48], [1.81, 5.22, 15.85], [0.0, 4.17, 18.96], [1.81, 3.13, 20.33], [1.81, 5.22, 21.69], [0.02, 4.21, 24.64], [1.83, 3.16, 26.01], [1.83, 5.23, 27.35], [1.8, 7.3, 7.28], [-0.01, 6.26, 8.66], [-0.0, 8.34, 10.02], [1.81, 7.3, 13.12], [0.0, 6.26, 14.48], [0.0, 8.35, 15.85], [1.81, 7.3, 18.96], [0.0, 6.26, 20.33], [0.0, 8.35, 21.69], [1.83, 7.43, 24.78], [0.02, 6.28, 26.05], [0.03, 8.31, 27.61], [-0.0, 10.43, 7.28], [1.8, 9.39, 8.66], [1.8, 11.47, 10.02], [0.0, 10.43, 13.12], [1.81, 9.39, 14.48], [1.81, 11.48, 15.85], [0.0, 10.43, 18.96], [1.81, 9.39, 20.33], [1.81, 11.48, 21.69], [0.03, 10.46, 24.9], [1.84, 9.44, 26.29], [1.84, 11.55, 27.63], [1.8, 13.56, 7.28], [-0.01, 12.52, 8.66], [-0.0, 14.6, 10.02], [1.81, 13.57, 13.12], [0.0, 12.52, 14.48], [0.0, 14.61, 15.85], [1.81, 13.57, 18.96], [0.0, 12.52, 20.33], [0.0, 14.61, 21.69], [1.84, 13.57, 24.83], [0.03, 12.56, 26.23], [0.03, 14.67, 27.54], [0.07, 6.49, 50.33], [0.08, 8.14, 49.53], [1.88, 8.72, 49.84], [0.08, 10.07, 48.82], [1.88, 10.59, 48.87], [0.08, 7.22, 47.99], [1.88, 10.24, 46.82], [0.08, 6.77, 46.06], [1.88, 7.25, 45.93], [0.08, 8.71, 45.34], [1.88, 9.17, 45.17], [0.08, 5.75, 44.46], [1.88, 8.8, 43.25], [1.88, 10.6, 42.53], [1.88, 5.84, 42.37], [0.08, 7.29, 41.76], [1.88, 7.75, 41.6], [1.89, 9.54, 40.88], [1.88, 7.37, 39.67], [1.88, 9.17, 38.95], [0.08, 9.63, 38.79], [0.08, 5.86, 38.18], [1.88, 6.32, 38.02], [1.89, 8.12, 37.3], [1.88, 5.95, 36.09], [1.88, 7.75, 35.38], [0.08, 8.21, 35.24], [1.88, 9.65, 34.59], [0.08, 10.15, 34.48], [1.88, 6.68, 33.74], [0.08, 9.71, 32.53], [1.88, 6.36, 31.71], [0.08, 6.86, 31.73], [1.88, 8.2, 30.71], [0.07, 8.8, 30.98], [0.07, 10.44, 30.2], [1.88, 11.71, 50.33], [1.88, 13.36, 49.53], [0.08, 13.94, 49.84], [-1.73, 15.29, 48.82], [1.88, 0.15, 48.87], [1.88, 12.44, 47.99], [0.07, 15.46, 46.82], [1.88, 11.99, 46.06], [0.08, 12.47, 45.93], [1.88, 13.93, 45.34], [0.08, 14.39, 45.17], [1.89, 10.97, 44.46], [0.08, 14.02, 43.25], [1.88, 0.16, 42.53], [0.08, 11.05, 42.37], [1.88, 12.5, 41.76], [0.08, 12.96, 41.6], [0.08, 14.76, 40.88], [0.08, 12.59, 39.67], [0.08, 14.39, 38.95], [1.88, 14.85, 38.79], [1.88, 11.08, 38.18], [0.08, 11.54, 38.02], [0.08, 13.33, 37.3], [0.08, 11.17, 36.09], [0.08, 12.96, 35.38], [1.88, 13.43, 35.24], [0.08, 14.87, 34.6], [-1.73, 15.37, 34.49], [0.08, 11.9, 33.73], [1.88, 14.92, 32.54], [0.07, 11.56, 31.68], [1.88, 12.06, 31.71], [0.07, 13.42, 30.71], [1.88, 14.01, 30.99], [0.07, -0.0, 30.21], [1.88, 1.28, 50.33], [1.88, 2.92, 49.53], [0.08, 3.51, 49.84], [1.88, 4.86, 48.82], [0.08, 5.37, 48.87], [1.88, 2.0, 47.99], [0.07, 5.03, 46.82], [1.88, 1.55, 46.06], [0.08, 2.03, 45.93], [1.88, 3.49, 45.34], [0.08, 3.95, 45.17], [1.89, 0.53, 44.46], [0.08, 3.58, 43.25], [0.08, 5.38, 42.53], [0.08, 0.62, 42.37], [1.88, 2.07, 41.76], [0.08, 2.53, 41.6], [0.08, 4.32, 40.88], [0.08, 2.16, 39.67], [0.08, 3.95, 38.95], [1.88, 4.41, 38.79], [1.88, 0.64, 38.18], [0.08, 1.1, 38.02], [0.08, 2.9, 37.3], [0.08, 0.73, 36.09], [0.08, 2.53, 35.38], [1.88, 2.99, 35.24], [0.08, 4.44, 34.62], [1.88, 4.93, 34.5], [0.08, 1.46, 33.73], [1.88, 4.48, 32.58], [0.08, 1.12, 31.68], [1.88, 1.62, 31.71], [0.08, 2.99, 30.75], [1.88, 3.58, 31.03], [1.89, 5.22, 30.26]], "largest_force_eV_per_A": 0.038}, "notes_on_the_results": {"warnings": ["In the slab of TiO₂, the elements' potentials have shifted from the bulk's by amounts that differ by 0.27 eV, and their mean places its edges."]}, "run_times": ["structure search with the learned potential PET-MAD and D3 (168 atoms): 391 s on 16 vCPUs (AMD EPYC).", "r²SCAN+rVV10 potentials and edges of a bulk crystal in our DFT code, 2 runs (3 to 6 atoms): 4 to 7 s each on 16 vCPUs (AMD EPYC, Intel Xeon).", "HSE06 band edges of a bulk crystal in our DFT code, 2 runs (3 to 6 atoms): 5 to 8 s each on 16 vCPUs (AMD EPYC).", "r²SCAN+rVV10 relaxation of a slab in our DFT code, 3 runs (60 to 168 atoms): 44 to 399 s each on 16 vCPUs (AMD EPYC).", "r²SCAN+rVV10 single point of a slab in our DFT code, 3 runs (60 to 168 atoms): 28 to 200 s each on 16 vCPUs (AMD EPYC, Intel Xeon)."]}